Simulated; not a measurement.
{"series": "Ordered monolayers: R = octyl; bare anatase TiO₂(101); 5.17 molecules per nm²", "what_changes": "the head", "about": "These values are gathered from the members' own records, and the series may have further members that aren't given here. A pair of members is compared in the methods that have both. The methods disagree on it if two put it in opposite orders, each by more than any stated margin, and it's otherwise too close to tell if one is within that margin. Signs are counted likewise. A percentage is null where the mean size is within the margin. Agreement between methods doesn't show that they're right.", "quantities": [{"quantity": "the energy of the equation, per molecule, in eV", "methods_and_checks": ["Plane-wave PAW DFT in VASP 6.6.1, at 0 K with no vibrations. rev-vdW-DF2 relaxed the structures, and r²SCAN+rVV10, optB88-vdW and BEEF-vdW are single points on those. These calculations missed our marks against measured monolayers, as their changes of work function are off by 69 to 87%, mostly too negative, and their energies are unchecked. A second, harder search of 55 random layers found a packing over 0.1 eV lower for 3 of them, by up to 0.3 eV (16%). It moved their changes of work function, which depend strongly on the packing, by about 0.14 eV (12%) on average, and by up to 1.6 eV."], "members": [{"member": "R–COOH → RCOO* + H*", "rev-vdW-DF2": -1.81, "r²SCAN+rVV10": -1.96, "optB88-vdW": -2.22}, {"member": "R–OH → RO* + H*", "note": "Protons moved as it relaxed. In each cell the molecules have given 1 to the face, where by the equation they give 2. The values are of the relaxed structure.", "rev-vdW-DF2": -1.54, "r²SCAN+rVV10": -1.66, "optB88-vdW": -1.91, "BEEF-vdW": -1.1}, {"member": "R–PO(OH)₂ → RPO₃H* + H*", "note": "Protons moved as it relaxed. In each cell the molecules have given 1 to the face, where by the equation they give 2. The values are of the relaxed structure.", "rev-vdW-DF2": -2.46, "r²SCAN+rVV10": -2.68, "optB88-vdW": -2.89, "BEEF-vdW": -1.73}, {"member": "R–SH → RS* + H*", "note": "Protons moved as it relaxed. In each cell the molecules have given 1 to the face, where by the equation they give 2. The values are of the relaxed structure.", "rev-vdW-DF2": -1.33, "r²SCAN+rVV10": -1.46, "optB88-vdW": -1.68, "BEEF-vdW": -0.75}, {"member": "R–SO₃H → RSO₃* + H*", "rev-vdW-DF2": -2.02, "r²SCAN+rVV10": -2.22, "optB88-vdW": -2.45, "BEEF-vdW": -1.43}]}, {"quantity": "the change of work function, in eV", "methods_and_checks": ["Plane-wave PAW DFT in VASP 6.6.1, at 0 K with no vibrations. rev-vdW-DF2 relaxed the structures, and r²SCAN+rVV10, optB88-vdW and BEEF-vdW are single points on those. These calculations missed our marks against measured monolayers, as their changes of work function are off by 69 to 87%, mostly too negative, and their energies are unchecked. A second, harder search of 55 random layers found a packing over 0.1 eV lower for 3 of them, by up to 0.3 eV (16%). It moved their changes of work function, which depend strongly on the packing, by about 0.14 eV (12%) on average, and by up to 1.6 eV."], "members": [{"member": "R–COOH → RCOO* + H*", "rev-vdW-DF2": -0.84, "r²SCAN+rVV10": -0.77, "optB88-vdW": -0.83}, {"member": "R–OH → RO* + H*", "note": "Protons moved as it relaxed. In each cell the molecules have given 1 to the face, where by the equation they give 2. The values are of the relaxed structure.", "rev-vdW-DF2": -1.78, "r²SCAN+rVV10": -1.75, "optB88-vdW": -1.78, "BEEF-vdW": -1.72}, {"member": "R–PO(OH)₂ → RPO₃H* + H*", "note": "Protons moved as it relaxed. In each cell the molecules have given 1 to the face, where by the equation they give 2. The values are of the relaxed structure.", "rev-vdW-DF2": -1.45, "r²SCAN+rVV10": -1.43, "optB88-vdW": -1.45, "BEEF-vdW": -1.4}, {"member": "R–SH → RS* + H*", "note": "Protons moved as it relaxed. In each cell the molecules have given 1 to the face, where by the equation they give 2. The values are of the relaxed structure.", "rev-vdW-DF2": -1.34, "r²SCAN+rVV10": -1.31, "optB88-vdW": -1.34, "BEEF-vdW": -1.29}, {"member": "R–SO₃H → RSO₃* + H*", "rev-vdW-DF2": -0.91, "r²SCAN+rVV10": -0.81, "optB88-vdW": -0.9, "BEEF-vdW": -0.81}]}]}